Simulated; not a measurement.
{"property": "how strain changes a point defect's energies", "host": "α-quartz", "formula": "SiO2", "defect": "S on a site of O paired with an interstitial H", "symbol": "S_O–H_i", "method": "Plane-wave PAW DFT, in a supercell of 144 sites with one k-point away from Γ, Gaussian smearing of 0.01 eV and no symmetry, at 0 K and without vibrations, dispersion or spin–orbit coupling. Each charge starts from its own lowest site, structure and spin, which a search of many sites, rebonded shapes and random moves had found in r²SCAN and HSE06, without strain and with an older build. HSE06 relaxed the atoms to 0.005 eV/Å without strain, and to 0.01 at each strain of the series. DD-r²SCAN and r²SCAN each moved the atoms again, without strain. Each method has its own lattice and elastic constants, and its cutoff's middle is 510 eV in HSE06, 570 eV in DD-r²SCAN and 570 eV in r²SCAN. DD-r²SCAN is a dielectric-dependent global hybrid on r²SCAN, whose 41.7% of exact exchange is the inverse of r²SCAN's optical permittivity. G₀W₀ gives only the slope of the host's gap, on r²SCAN's orbitals and lattice and among 4×4×2 k-points, and warned that its gap or screening isn't converged. Each relaxed cell was searched for lower electronic states. A strained one starts from the unstrained structure and magnetic order, so another form may come lower under strain. Dipoles come from the stress less the perfect supercell's, averaged over the defect's own symmetry. Charged formation energies have Kumagai and Oba's correction, with r²SCAN's static permittivity and its slope in the strain. Their dipoles take the band edge's own slope, in place of the program's estimated offset.", "known_error": "Against measurements, and as a share of their mean size, HSE06 missed the volumes of 12 dopants in Si, Ge, GaAs and diamond by 20% on average, the pressure shifts of 16 levels in Si, Ge, GaAs and InP by 19%, and the traceless dipoles of 6 defects in Si and diamond by 26%, with every clear sign right. Most of those levels' shifts are largely the band's own. No other host was checked, and so no oxide or nitride.", "definitions": "Strain and stress are positive in tension. The conventional cell's a lies along x and its b in the plane of x and y, and tensors are listed as xx, yy, zz, yz, xz and xy. The elastic dipole is minus the formation energy's slope in the strain, with the atoms' chemical potentials fixed. The relaxation volume is that energy's slope in the pressure, where 1 Å³ is 6.24 meV/GPa. It's the crystal's change of volume at a fixed number of sites. An atom's listed neighbours are only its nearest, and may leave out bonds that are over about a tenth longer. A charged defect's values depend on where its electrons go, and have the Fermi level tied to the valence band's top unless they name the conduction band. Where a strain splits either edge, dipoles and slopes take its mean, while the series takes the highest valence state and the lowest conduction one. Under biaxial strain the crystal is a film on the named plane with a free face, and under uniaxial stress a bar along the named direction with free sides, both by linear elasticity. Slopes are for the printed orientation under each equivalent plane or direction. The series takes at each sign the one that lowers the energy most, as if the defect could turn. Each charge is oriented and turned by itself, so the difference of two charges' printed slopes needn't be a level's. The values hold only for the printed form and its copies under the host's symmetry. Any form on an unlike site or along an unlike bond wasn't strained, though it can lie close in energy and have slopes of the other sign.", "notes": ["In this host relaxation volumes, and the slopes that follow from them, can depend on the supercell's size. In r²SCAN a larger supercell changed 5 of 14 tested states' relaxation volumes in this host by 12 to 26%.", "A charged state's volume from the pressure series' energies is rough in this host. A level that involves a strongly relaxed state can depend on the cell. ", "By the search it can also take the charge +2, at which it wasn't strained."], "host_crystal": {"space_group": "P3_221", "a_b_c_Å": {"HSE06": [4.982, 4.982, 5.467], "DD-r²SCAN": [4.904, 4.904, 5.392], "r²SCAN": [4.919, 4.919, 5.416]}, "volume_per_atom_Å3": {"HSE06": 13.06, "DD-r²SCAN": 12.48, "r²SCAN": 12.61}, "bulk_modulus_GPa": {"HSE06": 32, "DD-r²SCAN": 36, "r²SCAN": 38}, "elastic_constants_in_HSE06_GPa": {"C11": 87, "C12": -3, "C13": 7, "C14": 20, "C24": -20, "C33": 94, "C44": 55, "C56": 20, "C66": 45}, "band_gap_eV": {"HSE06": 7.7, "DD-r²SCAN": 10.63, "r²SCAN": 6.61}, "gap_under_pressure_meV_per_GPa": {"HSE06": 105.0, "DD-r²SCAN": 129.0, "r²SCAN": 93.1, "G₀W₀": 77.2}, "dipole_to_add_per_unit_charge_for_the_conduction_band_in_HSE06_eV": [3.5, 3.5, 3.0, 0.0, 0.0, 0.0]}, "states": [{"charge": 1, "net_spin_μB": 0, "structure_in_HSE06": {"point_group_within_0.1_Å": "1", "in_words": "One H lies between the sites, with 1 S at 1.36 Å. One S has 1 H at 1.36 Å and 2 Si at 2.18 to 2.20 Å, and lies 0.59 Å from a site of O, which in the perfect crystal has 2 neighbours at a mean 1.61 Å. The host's other largest moves are O by 0.42 Å, O by 0.37 Å, Si by 0.35 Å and Si by 0.34 Å.", "nearest_atoms_Å": ["H 0.48 -0.12 -0.47", "S -0.48 0.12 0.47", "Si -0.38 -1.92 1.25", "Si -2.12 0.61 -0.91", "O -1.22 1.25 -2.05", "O 1.05 -1.76 1.91"]}, "Bader_charges_and_volumes_in_HSE06": "H +0.17 e and 4.3 Å³; S -0.87 e and 24.9 Å³; the perfect host's O -1.68 e and 18.2 Å³; the perfect host's Si +3.35 e and 2.7 Å³", "elastic_dipole_eV": {"HSE06": [1.7, 5.2, 3.9, -2.8, 0.7, -2.1], "DD-r²SCAN": [2.2, 5.8, 4.6, -3.0, 0.9, -2.1], "r²SCAN": [2.3, 5.9, 4.9, -2.8, 1.3, -2.0]}, "relaxation_volume_Å3": {"HSE06": 17.8, "DD-r²SCAN": 18.5, "r²SCAN": 18.2}, "relaxation_volume_with_the_Fermi_level_at_the_conduction_band_Å3": {"HSE06": 34.6, "DD-r²SCAN": 39.2, "r²SCAN": 33.1}, "slopes_of_the_formation_energy": {"meV_per_%_of_biaxial_strain": {"(0 0 1)": {"HSE06": -63, "DD-r²SCAN": -73, "r²SCAN": -71}}, "meV_per_%_of_strain_under_uniaxial_stress": {"[1 0 0]": {"HSE06": -22, "DD-r²SCAN": -22, "r²SCAN": -19}, "[1 1 0]": {"HSE06": -13, "DD-r²SCAN": -11, "r²SCAN": -11}, "[0 1 0]": {"HSE06": -55, "DD-r²SCAN": -60, "r²SCAN": -59}}}}, {"charge": -1, "net_spin_μB": 0, "structure_in_HSE06": {"point_group_within_0.1_Å": "1", "in_words": "One S has 1 Si at 2.02 Å and 1 Si at 2.42 Å, and lies 0.53 Å from a site of O, which in the perfect crystal has 2 neighbours at a mean 1.61 Å. One H lies between the sites, with 1 Si at 1.49 Å. One Si lies between the sites, with 1 H at 1.49 Å and 3 O at 1.63 to 1.66 Å. A site of Si, which in the perfect crystal has 4 neighbours at a mean 1.61 Å, is empty, with 1 S at 1.67 Å and 3 O at 1.72 to 1.82 Å from its middle. The host's other largest moves are O by 0.37 Å and O by 0.30 Å.", "nearest_atoms_Å": ["H -1.72 0.50 0.65", "Si -0.36 0.15 0.14", "S 1.85 -0.61 -0.49", "O 0.36 1.32 1.02", "O -0.41 -1.42 0.68", "O -0.73 0.38 -1.46", "Si 2.90 0.21 -2.00", "O -2.24 -1.13 2.60"]}, "Bader_charges_and_volumes_in_HSE06": "S -1.41 e and 30.1 Å³; H -0.72 e and 8.4 Å³; Si +3.21 e and 3.1 Å³", "elastic_dipole_eV": {"HSE06": [8.0, 6.2, 6.7, 0.3, -1.2, 2.0], "DD-r²SCAN": [9.9, 7.5, 8.3, -0.1, -0.8, 2.0], "r²SCAN": [9.9, 7.4, 8.4, -0.4, -0.5, 2.0]}, "relaxation_volume_Å3": {"HSE06": 34.9, "DD-r²SCAN": 38.2, "r²SCAN": 36.1}, "relaxation_volume_with_the_Fermi_level_at_the_conduction_band_Å3": {"HSE06": 18.1, "DD-r²SCAN": 17.5, "r²SCAN": 21.2}, "slopes_of_the_formation_energy": {"meV_per_%_of_biaxial_strain": {"(0 0 1)": {"HSE06": -132, "DD-r²SCAN": -161, "r²SCAN": -153}}, "meV_per_%_of_strain_under_uniaxial_stress": {"[1 0 0]": {"HSE06": -71, "DD-r²SCAN": -82, "r²SCAN": -80}, "[1 1 0]": {"HSE06": -81, "DD-r²SCAN": -84, "r²SCAN": -78}, "[0 1 0]": {"HSE06": -38, "DD-r²SCAN": -39, "r²SCAN": -34}}}}], "levels": [{"transition": "(+1/-1)", "above_the_valence_band_eV": {"HSE06": 4.97, "DD-r²SCAN": 6.75, "r²SCAN": 4.12}, "growth_of_its_distance_from_the_valence_band_meV_per_GPa": {"HSE06": 54, "DD-r²SCAN": 61, "r²SCAN": 56}, "growth_of_its_distance_from_the_conduction_band_meV_per_GPa": {"HSE06": 52, "DD-r²SCAN": 68, "r²SCAN": 37}}], "agreement_of_the_methods": "Each of the defect's volumes and slopes has 3 methods. Of the 14 that aren't close to zero, they agree on every sign, and their range is a median 14% of the largest size. They agree on the order of the charges' volumes.", "series_in_HSE06": {"hydrostatic_pressure": {"volume_change_%": [-1.5, 0.0, 1.5], "pressure_GPa": [0.52, 0.0, -0.45], "band_gap_eV": [7.754, 7.702, 7.649], "charge_+1": {"change_in_formation_energy_meV": [56, 0, -48], "the_same_at_the_conduction_band_meV": [107, 0, -101], "mean_distance_from_H_to_its_1_nearest_S_Å": [1.359, 1.359, 1.359], "mean_distance_from_S_to_its_1_nearest_H_Å": [1.359, 1.359, 1.359]}, "charge_-1": {"change_in_formation_energy_meV": [109, 0, -102], "mean_distance_from_S_to_its_1_nearest_Si_Å": [2.018, 2.019, 2.02], "mean_distance_from_H_to_its_1_nearest_Si_Å": [1.488, 1.489, 1.489]}, "(+1/-1)_above_the_valence_band_eV": [4.997, 4.97, 4.943]}, "biaxial_strain_on_(0 0 1)": {"strain_%": [-2.0, -1.0, 0.0, 1.0, 2.0], "stress_GPa": [-1.82, -0.88, 0.0, 0.78, 1.53], "volume_change_per_unit_strain": 1.85, "band_gap_eV": [7.834, 7.768, 7.702, 7.633, 7.55], "rise_of_the_valence_top_beyond_its_mean_slope_meV": [-1, -1, 0, 4, 21], "charge_+1": {"change_in_formation_energy_meV": [135, 65, 0, -58, -98], "the_same_at_the_conduction_band_meV": [267, 131, 0, -127, -250], "mean_distance_from_H_to_its_1_nearest_S_Å": [1.36, 1.36, 1.359, 1.359, 1.358], "mean_distance_from_S_to_its_1_nearest_H_Å": [1.36, 1.36, 1.359, 1.359, 1.358]}, "charge_-1": {"change_in_formation_energy_meV": [282, 137, 0, -128, -250], "mean_distance_from_S_to_its_1_nearest_Si_Å": [2.017, 2.018, 2.019, 2.019, 2.02], "mean_distance_from_H_to_its_1_nearest_Si_Å": [1.486, 1.488, 1.489, 1.49, 1.489]}, "(+1/-1)_above_the_valence_band_eV": [5.044, 5.007, 4.97, 4.935, 4.895]}, "uniaxial_stress_along_[1 0 0]_unless_another_is_named": {"strain_%": [-1.0, 0.0, 1.0], "stress_GPa": [-0.8, 0.0, 0.8], "volume_change_per_unit_strain": 0.89, "band_gap_eV": [7.733, 7.702, 7.657], "rise_of_the_valence_top_beyond_its_mean_slope_meV": [0, 0, 13], "charge_+1": {"direction": ["[1 1 0]", null, "[0 1 0]"], "change_in_formation_energy_meV": [13, 0, -42], "the_same_at_the_conduction_band_meV": [44, 0, -88], "mean_distance_from_H_to_its_1_nearest_S_Å": [1.36, 1.359, 1.359], "mean_distance_from_S_to_its_1_nearest_H_Å": [1.36, 1.359, 1.359]}, "charge_-1": {"direction": ["[0 1 0]", null, "[1 1 0]"], "change_in_formation_energy_meV": [38, 0, -95], "mean_distance_from_S_to_its_1_nearest_Si_Å": [2.018, 2.019, 2.02], "mean_distance_from_H_to_its_1_nearest_Si_Å": [1.489, 1.489, 1.49]}, "(+1/-1)_above_the_valence_band_eV": [4.983, 4.97, 4.944]}}, "run_times": ["HSE06 relaxation and search for lower states of the perfect supercell, in the DFT code (144 atoms): 24 s on one H200.", "HSE06 relaxation and search for lower states, in the DFT code, 2 runs (145 atoms): 30 to 46 s each on one H100.", "HSE06 relaxations and searches for lower states under strain of the perfect supercell, in the DFT code, 2 runs (144 atoms): 36 to 37 s each on one H100.", "HSE06 relaxations and searches for lower states under strain of the perfect supercell, in the DFT code, 2 runs (144 atoms): 38 to 68 s each on one H200.", "HSE06 relaxations and searches for lower states under strain, in the DFT code, 2 runs (145 atoms): 150 to 156 s each on one H100.", "DD-r²SCAN relaxation and search for lower states of the perfect supercell, in the DFT code (144 atoms): 47 s on one H200.", "DD-r²SCAN relaxation and search for lower states, in the DFT code, 2 runs (145 atoms): 37 to 41 s each on one H100.", "r²SCAN relaxation and search for lower states of the perfect supercell, in the DFT code (144 atoms): 97 s on 8 vCPUs (AMD EPYC).", "r²SCAN relaxation and search for lower states, in the DFT code, 2 runs (145 atoms): 144 to 168 s each on 8 vCPUs (AMD EPYC 9755)."]}